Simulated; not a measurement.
{"property": "segregation of a dopant, solute or vacancy to a planar fault", "host": "GaAs", "host_structure": "zinc-blende", "fault": "extrinsic stacking fault on (1 1 1)", "guest": "Zr on a site of Ga, at a charge of +1", "series": ["Guests on sites of Ga at the extrinsic stacking fault on (1 1 1) in zinc-blende GaAs"], "definition": "A segregation energy is that of the cell with the guest at a site, less that with it at the reference, 11.1 Å from the fault's middle. A negative one means that the fault binds the guest. The cell has a uniform background of opposite charge, and no free carriers. The record is for this charge alone, which needn't be the stable one. The fault is polar: in r²SCAN an electron's potential energy steps by +0.003 eV across it, as the height rises towards the cation face. So a positive guest lies 0.003 eV higher anywhere below the fault, until free carriers screen the step. Its energies are shifted to count from the crystal on the other side, with the repeated cell's own field taken out. Every method takes r²SCAN's step, so they agree more than they otherwise would. ", "method": "r²SCAN in VASP 6.6.1, with plane waves and PAW, in a fixed periodic cell of 168 sites, in which the faults lie 23 Å apart and the guest 13.9 Å from its images. The learned potential PET-MAD, which knows no charge, relaxed 24 starts, with the guest or its neighbours pushed off each site. r²SCAN relaxed every atom, from each ideal site, shaken and without symmetry. It took the PAW files As, Ga and Zr_sv, and our own optimiser moved the atoms. Any Bader charges are critic2's, on VASP's grid, and any moments are within the PAW spheres. The plane waves had a cutoff of 350 eV, with Gaussian smearing of 0.01 eV, and energies are taken to zero width. The k-mesh was 2×2×1, shifted off Γ. Each final structure was run with and without spin, unless it had closed shells and a gap of over 0.4 eV, and the lower state kept. HSE06 and PBEsol repeated the main sites as single points on r²SCAN's structures, at 350 and 350 eV. The structures were scaled by 1.002 for PBEsol, which brings the pure host to that functional's own volume. HSE06 began from r²SCAN's spin, at the one k-point (¼, ¼, ¼) and with a coarser grid for the orbitals, and its energies add r²SCAN's change from those to its own mesh and grid. There is no spin–orbit coupling, and no vibration or temperature. Neighbours are listed out to 3.00 Å, or to 1.22 times the nearest one's distance if that is more. The clean fault's and the perfect crystal's values are from smaller cells, with their own meshes and cutoffs. VASP's warning BRMIX is harmless where it comes from starting a charged cell with neutral atoms' densities.", "known_errors": "No segregation energy has been checked against a measurement. Wider or longer cells moved ten guests' energies by 0.003 eV (3%) on average, and at most by 0.019. A search with about three times the starts, and harder shakes, changed one of 32 cases drawn at random by over 0.01 eV: an interstitial H, by 0.08. None of those guests had a lone pair. Any checks and tests that are quoted were made in another program, our DFT code, on like cells. On 33 cases in semiconductors, the two programs' segregation energies differed on average by 0.005 eV (2%) in r²SCAN and 0.004 (2%) in HSE06, and at most by 0.04 of 1.5 eV.", "segregation_energy_on_the_site_nearest_the_fault's_middle_eV": {"r2SCAN": -0.1, "HSE06": -0.09, "PBEsol": -0.104}, "agreement": "The methods agree on the sign. They span 0.014, or 14% of their mean size.", "sites": [{"height_ang": -1.23, "segregation_energy_eV": {"r2SCAN": -0.1, "HSE06": -0.09, "PBEsol": -0.104}, "r2SCAN": {"without_the_guest": {"stacking": "cubic", "neighbours_ang": "4 As at 2.456"}, "neighbours_ang": "3 As at 2.595, 1 As at 2.606", "move_off_the_site_ang": 0.09, "bader_charge_e": 1.8, "gap_on_a_mesh_that_misses_the_band_edges_eV": 1.18}}, {"height_ang": 2.05, "segregation_energy_eV": {"r2SCAN": -0.088, "HSE06": -0.082, "PBEsol": -0.096}, "r2SCAN": {"without_the_guest": {"stacking": "hexagonal", "neighbours_ang": "3 As at 2.458, 1 As at 2.470"}, "neighbours_ang": "1 As at 2.585, 3 As at 2.596", "move_off_the_site_ang": 0.01, "bader_charge_e": 1.7, "gap_on_a_mesh_that_misses_the_band_edges_eV": 1.25}}, {"height_ang": -4.52, "segregation_energy_eV": {"r2SCAN": -0.092}, "r2SCAN": {"without_the_guest": {"stacking": "hexagonal", "neighbours_ang": "3 As at 2.458, 1 As at 2.469"}, "neighbours_ang": "1 As at 2.584, 3 As at 2.595", "move_off_the_site_ang": 0.01, "bader_charge_e": 1.7, "gap_on_a_mesh_that_misses_the_band_edges_eV": 1.23}}, {"height_ang": 5.34, "segregation_energy_eV": {"r2SCAN": -0.089}, "r2SCAN": {"without_the_guest": {"stacking": "cubic", "neighbours_ang": "4 As at 2.457"}, "neighbours_ang": "3 As at 2.594, 1 As at 2.610", "move_off_the_site_ang": 0.08, "bader_charge_e": 1.8, "gap_on_a_mesh_that_misses_the_band_edges_eV": 1.14}}, {"height_ang": 8.61, "segregation_energy_eV": {"r2SCAN": -0.002}, "r2SCAN": {"without_the_guest": {"stacking": "cubic", "neighbours_ang": "4 As at 2.456"}, "neighbours_ang": "4 As at 2.593", "move_off_the_site_ang": 0.0, "bader_charge_e": 1.7, "gap_on_a_mesh_that_misses_the_band_edges_eV": 1.14}}, {"height_ang": -11.07, "role": "the reference", "stands_at_eV": 0.003, "r2SCAN": {"without_the_guest": {"stacking": "cubic", "neighbours_ang": "4 As at 2.456"}, "neighbours_ang": "4 As at 2.593", "move_off_the_site_ang": 0.0, "bader_charge_e": 1.7, "gap_on_a_mesh_that_misses_the_band_edges_eV": 1.13}}], "clean_fault_r2SCAN": {"energy_mJ_per_m2": 49.5, "expansion_along_the_normal_ang": 0.04, "volume_for_each_site_ang3": 22.85}, "perfect_crystal_r2SCAN": {"space_group": "F-43m (216)", "unstrained_cell_to_which_the_indices_refer": {"a_ang": 5.672, "b_ang": 5.672, "c_ang": 5.672, "alpha": 90.0, "beta": 90.0, "gamma": 90.0}, "bulk_modulus_at_fixed_shape_and_sites_GPa": 74, "unstrained_gap_on_its_own_denser_mesh_eV": 0.98}, "structures_r2SCAN": {"about": "The atoms are those nearest the guest, in Å from it, with z along the fault's normal.", "cell_ang": [[12.032, -6.947, 0.0], [0.0, 13.893, 0.0], [0.0, 0.0, 22.962]], "at_a_height_of_-1.23_ang": ["Zr 0.000 0.000 0.000", "As 2.142 -1.236 -0.780", "As -2.143 -1.238 -0.781", "As 0.001 2.475 -0.781", "As 0.001 0.000 2.606", "As 0.001 -0.001 -4.010", "Ga 2.038 -1.177 -3.261", "Ga -2.036 -1.177 -3.262", "Ga 0.001 2.352 -3.263", "Ga 4.080 0.018 0.106", "Ga 2.026 -3.542 0.106", "Ga -4.080 0.018 0.105", "Ga 2.056 3.524 0.106", "Ga -2.025 -3.543 0.106", "Ga -2.055 3.526 0.105", "Ga -2.039 1.177 3.394", "Ga 0.000 -2.354 3.394", "Ga 2.039 1.178 3.394"], "at_the_reference": ["Zr 0.000 0.000 0.000", "As 2.116 1.222 -0.867", "As 0.001 -2.444 -0.868", "As -2.116 1.222 -0.867", "As 0.000 0.000 2.594", "Ga 4.069 -0.016 0.016", "Ga -2.049 -3.515 0.016", "Ga 2.020 3.533 0.016", "Ga 2.050 -3.516 0.017", "Ga -4.070 -0.016 0.017", "Ga -2.021 3.533 0.016", "Ga 2.023 1.169 -3.344", "Ga 0.000 -2.336 -3.344", "Ga -2.050 -1.183 3.323", "Ga 2.051 -1.184 3.323", "Ga -2.024 1.169 -3.344", "Ga 0.000 2.368 3.323"]}, "run_times": ["r²SCAN relaxation of the perfect crystal, in VASP (2 atoms): 119 s on 16 vCPUs (AMD EPYC).", "r²SCAN relaxation of a fault, with single points of it and of the perfect crystal, in VASP, 2 runs (14 to 32 atoms): 444 to 1,032 s each on 32 vCPUs (AMD EPYC).", "a search of a guest's sites and forms on the learned potential PET-MAD (168 atoms): 107 s on 16 vCPUs (AMD EPYC).", "r²SCAN runs of the wide cell without a guest, in VASP, 2 runs (168 atoms): 392 to 2,397 s each on 32 vCPUs (AMD EPYC).", "r²SCAN relaxation and single point of a guest at one site, in VASP, 6 runs (168 atoms): 1,272 to 2,766 s each on 32 vCPUs (AMD EPYC, Intel Xeon).", "HSE06 single points on r²SCAN's structures, in VASP, 3 runs (168 atoms): 1,747 to 2,206 s each on 32 vCPUs (AMD EPYC, Intel Xeon).", "PBEsol search for the perfect crystal's volume, in VASP (2 atoms): 22 s on 16 vCPUs (Intel Xeon).", "PBEsol single points on r²SCAN's structures, in VASP, 3 runs (168 atoms): 191 to 210 s each on 32 vCPUs (AMD EPYC)."]}